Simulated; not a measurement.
{"series": "Thermal ALD on ZrSi₂(021) with SiH4 and then H2", "what_changes": "the metal's precursor", "about": "These values are gathered from the members' own records, and the series may have further members that aren't given here. A pair of members is compared in the methods that have both. The methods disagree on it if two put it in opposite orders, each by more than any stated margin, and it's otherwise too close to tell if one is within that margin. Signs are counted likewise. A percentage is null where the mean size is within the margin. Agreement between methods doesn't show that they're right.", "quantities": [{"quantity": "the lowest temperature at which the film grows, limited or not, in K", "methods_and_checks": ["Our own mean-field simulations of thermal ALD on one face of the film, every 25 °C from 50 to 650 °C, with rate constants from plane-wave DFT: rev-vdW-DF2's structures and vibrations, and each functional's single points. The model has only the film's own surface and buries free carbon only where a quantity says so, so it can miss the decomposition that ends a real window. It assumes that by-products never return, so that an uphill cycle can run, that a dose of Si or B limits itself, and that just one layer of a compound film can react in a cycle, and mixes freely. It also assumes that H and a co-reactant's own species don't crowd the precursor's, though in DFT's layers they do. Many windows rest on that, so a note gives rev-vdW-DF2's value with shared crowding where it differs. Each cycle has its own list of steps, whose choice can change a carbon-bearing precursor's growth hundreds of times, and decide whether there is any. A full layer can jam, since a step's products need their whole size in it, which can give a false lack of growth. Growth can be very sensitive to those sizes: making one residue 7% smaller cut one cycle's a hundredfold, and giving fragments that differ only in H their own sizes, in place of one, moved some onsets by over 200 K, in several functionals alike. Growth counts as the film's where it's near its composition, the precursor doesn't go on depositing with its residues, and no one foreign solid stays favoured, with over one atom a nm² of its foreign elements on the face, through all the doses (in unlimited growth, the precursor's) of the last cycle, or of most of the last ones where they swing. One usually is after some dose, so a real film may be impure. Growth doesn't count as self-limited where a longer dose of the precursor, or of a co-reactant with Al or Zn, was found to raise the deposit steeply, to several layers. All four functionals put every checked deposition from a halide, a carbonyl or RuO4 too far uphill, by about half of its enthalpy's mean size, so a lack of growth, or etching, may be false even where they agree. This model missed our pass mark against published processes (70% of each outcome right, and temperatures within 50 K, better than guessing their median and 75% in order). So did an earlier version, whose cases guided its changes. It ran at its own doses, on flat faces, and is fitted to no case, but wasn't built blind to any. Growth counted, self-limited or not, at any temperature that the paper tried, unless one foreign solid stayed favoured. The figures are rev-vdW-DF2's. Its new cases are too few for a pass. Of 6 processes that grew the metal, it grew it in 3, but all of those are just old cases with one more dose. In 6 that grew an oxide or a nitride, it grew no metal, but nothing else either. For 7 precursors, its temperatures of decomposition were a mean 219 K from the published ones (42% of the absolute temperature; +162 K with its sign), or 120 K (23%; +40 K) if their carbon can become graphite, against 85 K for guessing their median. Many of the published ones are only upper bounds, and one is disputed. On the old cases, which are no test of the changes, it grew the metal in 19 of the 24 that did (RPBE in 4, and rev-vdW-DF2 in 2 if every adsorbate crowds every other), and wrongly in 3 of the 11 that didn't. It was off by 78 K (16%; +58 K) in 18 lowest reported temperatures of growth, against 47 K for guessing, and by 267 K (50%; +255 K) in 8 of decomposition, or 126 K (24%; +37 K) with graphite, against 86 K. Temperatures outside 50 to 650 °C count as those ends, and without graphite 9 of the 15 precursors didn't decompose below 650 °C. Most of the processes that grew the metal burn the ligands of Ru, Rh or Ir, and none confirms the model's growth from a chloride, or of a silicide or an aluminide. The model also missed our pass mark on published processes for Co, Cu, Ni, Pt, W and four nitrides, with no silicide or aluminide among them. They were listed beforehand, but the model was then changed after runs on closely related cycles, and a few weren't calculated. In rev-vdW-DF2 it grew the metal in 13 of 15 that did (7 if every adsorbate crowds every other, and 4 in RPBE), though two of those were only a Cu precursor's own decomposition. The count stayed at 13 until more of nitrogen's steps were added, which made it 14, but that came after these results had been seen, so the gain is no test. It grew the metal in just 2 of 12 more that had been set aside as poorer tests. It grew a conducting nitride in 2 of 10 that did, and only from 450 °C. Of 28 that gave an oxide, another nitride or nothing, it wrongly grew the conductor in 11 (4 with that crowding), and nothing in 14. With O₂ or O₃ as the only co-reactant, all 12 processes of Co, Cu, Ni and W really gave oxides, but it gave the metal in 7. It was off by a mean 122 K (23% of the absolute temperature; +89 K with its sign) in 11 lowest reported temperatures of growth, most of all on the nitrides, against 79 K for guessing their median. In 11 temperatures of decomposition, many only bounds and none on Cu or Ni, it was off by 264 K (51%; +264 K), or 135 K (26%; +84 K) with graphite, against 66 K. Those figures count as 650 °C the 2 that didn't grow below that, and the 7 that didn't decompose (1 with graphite)."], "members": [{"member": "Zr(CH3)2Cp2", "note": "None up to 923 K in rev-vdW-DF2, r²SCAN+rVV10, optB88-vdW and RPBE. The cycles already deposit from 748 K in rev-vdW-DF2 (solid SiC), 798 K in r²SCAN+rVV10 (solid SiC) and 748 K in optB88-vdW (solid SiC), and only the favouring of that solid keeps this from counting. How much of it would form wasn't calculated. The precursor's carbon has no sink in the model's main runs, so any that stays shuts the face, and limits the growth by assumption. A lack of deposition by the precursor alone, or a window's upper end, is therefore no sign that it's stable. In the other limit, if its carbon can also become graphite with no barrier, which may be too easy, the precursor alone first goes on depositing at 500 °C in rev-vdW-DF2."}, {"member": "Zr(CH3O)(MeCp)2(CH3)", "note": "None up to 923 K in rev-vdW-DF2, r²SCAN+rVV10, optB88-vdW and RPBE. The cycles already deposit from 823 K in rev-vdW-DF2 (solid SiC), 898 K in r²SCAN+rVV10 (solid SiO2) and 848 K in optB88-vdW (solid SiO2), and only the favouring of that solid keeps this from counting. How much of it would form wasn't calculated. The precursor's carbon has no sink in the model's main runs, so any that stays shuts the face, and limits the growth by assumption. A lack of deposition by the precursor alone, or a window's upper end, is therefore no sign that it's stable. In the other limit, if its carbon can also become graphite with no barrier, which may be too easy, the precursor alone first goes on depositing at 500 °C in rev-vdW-DF2. Near or below the simulated amounts of O*, DFT's layers rebuild the face or react, so their saturation is unsure, and a real face may go on reacting."}, {"member": "Zr(N(CH3)2)3Cp", "note": "None up to 923 K in rev-vdW-DF2, r²SCAN+rVV10, optB88-vdW and RPBE. The cycles already deposit from 823 K in r²SCAN+rVV10 (solid Si3N4) and 723 K in optB88-vdW (solid SiC), and only the favouring of that solid keeps this from counting. How much of it would form wasn't calculated. The precursor's carbon has no sink in the model's main runs, so any that stays shuts the face, and limits the growth by assumption. A lack of deposition by the precursor alone, or a window's upper end, is therefore no sign that it's stable. In the other limit, if its carbon can also become graphite with no barrier, which may be too easy, the precursor alone still stops up to 650 °C in rev-vdW-DF2. Other residues, or fragments that don't reach bare C, can still shut the face, so that is no sign of stability either."}, {"member": "Zr(N(CH3)2)4", "note": "None up to 923 K in rev-vdW-DF2, r²SCAN+rVV10, optB88-vdW and RPBE. The cycles already deposit from 473 K in r²SCAN+rVV10 (solid Si3N4) and 548 K in optB88-vdW (solid Si3N4), and only the favouring of that solid keeps this from counting. How much of it would form wasn't calculated. Any metal from the precursor by itself grows at this compound face's rates, though it would soon cover the face, so such growth may be false. The precursor's carbon has no sink in the model's main runs, so any that stays shuts the face, and limits the growth by assumption. A lack of deposition by the precursor alone, or a window's upper end, is therefore no sign that it's stable. In the other limit, if its carbon can also become graphite with no barrier, which may be too easy, the precursor alone first goes on depositing at 225 °C in rev-vdW-DF2. Growth counts as self-limited at 450 to 475 °C in rev-vdW-DF2; 400 and 525 to 575 °C in r²SCAN+rVV10; 475 to 500 °C in optB88-vdW, though it's unlimited at a lower temperature. Only thresholds tell the two apart, so it may still rise in step with the dose. Near or below the simulated amounts of N*, DFT's layers rebuild the face or react, so their saturation is unsure, and a real face may go on reacting."}, {"member": "ZrBr4", "note": "None up to 923 K in RPBE. With shared crowding, 748 K. ", "rev-vdW-DF2": 648.0, "r²SCAN+rVV10": 723.0, "optB88-vdW": 648.0}, {"member": "ZrCl4", "note": "None up to 923 K in RPBE. With shared crowding, 773 K. ", "rev-vdW-DF2": 673.0, "r²SCAN+rVV10": 723.0, "optB88-vdW": 673.0}, {"member": "ZrCp2Cl2", "note": "None up to 923 K in rev-vdW-DF2, r²SCAN+rVV10, optB88-vdW and RPBE. The cycles already deposit from 648 K in rev-vdW-DF2 (solid SiC), 698 K in r²SCAN+rVV10 (solid SiC) and 798 K in optB88-vdW (solid SiC), and only the favouring of that solid keeps this from counting. How much of it would form wasn't calculated. The precursor's carbon has no sink in the model's main runs, so any that stays shuts the face, and limits the growth by assumption. A lack of deposition by the precursor alone, or a window's upper end, is therefore no sign that it's stable. In the other limit, if its carbon can also become graphite with no barrier, which may be too easy, the precursor alone first goes on depositing at 400 °C in rev-vdW-DF2."}, {"member": "ZrCpCl3", "note": "None up to 923 K in rev-vdW-DF2, r²SCAN+rVV10, optB88-vdW and RPBE. The cycles already deposit from 723 K in rev-vdW-DF2 (solid SiC), 748 K in r²SCAN+rVV10 (solid SiC) and 798 K in optB88-vdW (solid SiC), and only the favouring of that solid keeps this from counting. How much of it would form wasn't calculated. The precursor's carbon has no sink in the model's main runs, so any that stays shuts the face, and limits the growth by assumption. A lack of deposition by the precursor alone, or a window's upper end, is therefore no sign that it's stable. In the other limit, if its carbon can also become graphite with no barrier, which may be too easy, the precursor alone first goes on depositing at 450 °C in rev-vdW-DF2."}, {"member": "ZrF4", "note": "None up to 923 K in RPBE. With shared crowding, 773 K. In rev-vdW-DF2 ZrF4's dose is over 10,000 times its vapour pressure at 50 to 225 °C, so it would probably just condense there. The model doesn't let it, so any growth there may be false.", "rev-vdW-DF2": 598.0, "r²SCAN+rVV10": 598.0, "optB88-vdW": 598.0}, {"member": "ZrI4", "note": "None up to 923 K in RPBE. With shared crowding, 673 K. ", "rev-vdW-DF2": 573.0, "r²SCAN+rVV10": 698.0, "optB88-vdW": 573.0}], "agreement": {"all methods": {"on_each_member's_sign": {"agree": 4, "disagree": 0}, "on_each_pair's_order": {"agree": 2, "disagree": 0, "too_close_to_tell": 4}}, "r²SCAN+rVV10 against rev-vdW-DF2": {"on_each_member's_sign": {"agree": 4, "disagree": 0}, "on_each_pair's_order": {"agree": 2, "disagree": 0, "too_close_to_tell": 4}, "mean_difference": 62.5, "mean_absolute_difference_as_percent_of_the_mean_size": 10.0, "mean_absolute_difference_in_changes_between_members_as_percent_of_their_mean_size": 114.3}, "optB88-vdW against rev-vdW-DF2": {"on_each_member's_sign": {"agree": 4, "disagree": 0}, "on_each_pair's_order": {"agree": 4, "disagree": 0, "too_close_to_tell": 2}, "mean_difference": 0.0, "mean_absolute_difference_as_percent_of_the_mean_size": 0.0, "mean_absolute_difference_in_changes_between_members_as_percent_of_their_mean_size": 0.0}}}, {"quantity": "the lowest temperature at which one dose of the precursor by itself leaves a C atom a nm² in broken ligands, in K", "methods_and_checks": ["Our own mean-field simulations of thermal ALD on one face of the film, every 25 °C from 50 to 650 °C, with rate constants from plane-wave DFT: rev-vdW-DF2's structures and vibrations, and each functional's single points. The model has only the film's own surface and buries free carbon only where a quantity says so, so it can miss the decomposition that ends a real window. It assumes that by-products never return, so that an uphill cycle can run, that a dose of Si or B limits itself, and that just one layer of a compound film can react in a cycle, and mixes freely. It also assumes that H and a co-reactant's own species don't crowd the precursor's, though in DFT's layers they do. Many windows rest on that, so a note gives rev-vdW-DF2's value with shared crowding where it differs. Each cycle has its own list of steps, whose choice can change a carbon-bearing precursor's growth hundreds of times, and decide whether there is any. A full layer can jam, since a step's products need their whole size in it, which can give a false lack of growth. Growth can be very sensitive to those sizes: making one residue 7% smaller cut one cycle's a hundredfold, and giving fragments that differ only in H their own sizes, in place of one, moved some onsets by over 200 K, in several functionals alike. Growth counts as the film's where it's near its composition, the precursor doesn't go on depositing with its residues, and no one foreign solid stays favoured, with over one atom a nm² of its foreign elements on the face, through all the doses (in unlimited growth, the precursor's) of the last cycle, or of most of the last ones where they swing. One usually is after some dose, so a real film may be impure. Growth doesn't count as self-limited where a longer dose of the precursor, or of a co-reactant with Al or Zn, was found to raise the deposit steeply, to several layers. All four functionals put every checked deposition from a halide, a carbonyl or RuO4 too far uphill, by about half of its enthalpy's mean size, so a lack of growth, or etching, may be false even where they agree. This model missed our pass mark against published processes (70% of each outcome right, and temperatures within 50 K, better than guessing their median and 75% in order). So did an earlier version, whose cases guided its changes. It ran at its own doses, on flat faces, and is fitted to no case, but wasn't built blind to any. Growth counted, self-limited or not, at any temperature that the paper tried, unless one foreign solid stayed favoured. The figures are rev-vdW-DF2's. Its new cases are too few for a pass. Of 6 processes that grew the metal, it grew it in 3, but all of those are just old cases with one more dose. In 6 that grew an oxide or a nitride, it grew no metal, but nothing else either. For 7 precursors, its temperatures of decomposition were a mean 219 K from the published ones (42% of the absolute temperature; +162 K with its sign), or 120 K (23%; +40 K) if their carbon can become graphite, against 85 K for guessing their median. Many of the published ones are only upper bounds, and one is disputed. On the old cases, which are no test of the changes, it grew the metal in 19 of the 24 that did (RPBE in 4, and rev-vdW-DF2 in 2 if every adsorbate crowds every other), and wrongly in 3 of the 11 that didn't. It was off by 78 K (16%; +58 K) in 18 lowest reported temperatures of growth, against 47 K for guessing, and by 267 K (50%; +255 K) in 8 of decomposition, or 126 K (24%; +37 K) with graphite, against 86 K. Temperatures outside 50 to 650 °C count as those ends, and without graphite 9 of the 15 precursors didn't decompose below 650 °C. Most of the processes that grew the metal burn the ligands of Ru, Rh or Ir, and none confirms the model's growth from a chloride, or of a silicide or an aluminide. The model also missed our pass mark on published processes for Co, Cu, Ni, Pt, W and four nitrides, with no silicide or aluminide among them. They were listed beforehand, but the model was then changed after runs on closely related cycles, and a few weren't calculated. In rev-vdW-DF2 it grew the metal in 13 of 15 that did (7 if every adsorbate crowds every other, and 4 in RPBE), though two of those were only a Cu precursor's own decomposition. The count stayed at 13 until more of nitrogen's steps were added, which made it 14, but that came after these results had been seen, so the gain is no test. It grew the metal in just 2 of 12 more that had been set aside as poorer tests. It grew a conducting nitride in 2 of 10 that did, and only from 450 °C. Of 28 that gave an oxide, another nitride or nothing, it wrongly grew the conductor in 11 (4 with that crowding), and nothing in 14. With O₂ or O₃ as the only co-reactant, all 12 processes of Co, Cu, Ni and W really gave oxides, but it gave the metal in 7. It was off by a mean 122 K (23% of the absolute temperature; +89 K with its sign) in 11 lowest reported temperatures of growth, most of all on the nitrides, against 79 K for guessing their median. In 11 temperatures of decomposition, many only bounds and none on Cu or Ni, it was off by 264 K (51%; +264 K), or 135 K (26%; +84 K) with graphite, against 66 K. Those figures count as 650 °C the 2 that didn't grow below that, and the 7 that didn't decompose (1 with graphite)."], "members": [{"member": "Zr(CH3)2Cp2", "note": "None up to 923 K in RPBE. Perhaps lower in rev-vdW-DF2, r²SCAN+rVV10 and optB88-vdW. The precursor's carbon has no sink in the model's main runs, so any that stays shuts the face, and limits the growth by assumption. A lack of deposition by the precursor alone, or a window's upper end, is therefore no sign that it's stable. In the other limit, if its carbon can also become graphite with no barrier, which may be too easy, the precursor alone first goes on depositing at 500 °C in rev-vdW-DF2.", "rev-vdW-DF2": 323.0, "r²SCAN+rVV10": 323.0, "optB88-vdW": 323.0}, {"member": "Zr(CH3O)(MeCp)2(CH3)", "note": "None up to 923 K in RPBE. Perhaps lower in rev-vdW-DF2, r²SCAN+rVV10 and optB88-vdW. With shared crowding, 398 K. The precursor's carbon has no sink in the model's main runs, so any that stays shuts the face, and limits the growth by assumption. A lack of deposition by the precursor alone, or a window's upper end, is therefore no sign that it's stable. In the other limit, if its carbon can also become graphite with no barrier, which may be too easy, the precursor alone first goes on depositing at 500 °C in rev-vdW-DF2. Near or below the simulated amounts of O*, DFT's layers rebuild the face or react, so their saturation is unsure, and a real face may go on reacting.", "rev-vdW-DF2": 323.0, "r²SCAN+rVV10": 323.0, "optB88-vdW": 323.0}, {"member": "Zr(N(CH3)2)3Cp", "note": "None up to 923 K in RPBE. Perhaps lower in rev-vdW-DF2. With shared crowding, 373 K. The precursor's carbon has no sink in the model's main runs, so any that stays shuts the face, and limits the growth by assumption. A lack of deposition by the precursor alone, or a window's upper end, is therefore no sign that it's stable. In the other limit, if its carbon can also become graphite with no barrier, which may be too easy, the precursor alone still stops up to 650 °C in rev-vdW-DF2. Other residues, or fragments that don't reach bare C, can still shut the face, so that is no sign of stability either.", "rev-vdW-DF2": 323.0, "r²SCAN+rVV10": 348.0, "optB88-vdW": 348.0}, {"member": "Zr(N(CH3)2)4", "note": "None up to 923 K in RPBE. Perhaps lower in rev-vdW-DF2, r²SCAN+rVV10 and optB88-vdW. Any metal from the precursor by itself grows at this compound face's rates, though it would soon cover the face, so such growth may be false. The precursor's carbon has no sink in the model's main runs, so any that stays shuts the face, and limits the growth by assumption. A lack of deposition by the precursor alone, or a window's upper end, is therefore no sign that it's stable. In the other limit, if its carbon can also become graphite with no barrier, which may be too easy, the precursor alone first goes on depositing at 225 °C in rev-vdW-DF2. Near or below the simulated amounts of N*, DFT's layers rebuild the face or react, so their saturation is unsure, and a real face may go on reacting.", "rev-vdW-DF2": 323.0, "r²SCAN+rVV10": 323.0, "optB88-vdW": 323.0}, {"member": "ZrCp2Cl2", "note": "None up to 923 K in RPBE. Perhaps lower in rev-vdW-DF2, r²SCAN+rVV10 and optB88-vdW. The precursor's carbon has no sink in the model's main runs, so any that stays shuts the face, and limits the growth by assumption. A lack of deposition by the precursor alone, or a window's upper end, is therefore no sign that it's stable. In the other limit, if its carbon can also become graphite with no barrier, which may be too easy, the precursor alone first goes on depositing at 400 °C in rev-vdW-DF2.", "rev-vdW-DF2": 323.0, "r²SCAN+rVV10": 323.0, "optB88-vdW": 323.0}, {"member": "ZrCpCl3", "note": "None up to 923 K in RPBE. With shared crowding, 648 K. The precursor's carbon has no sink in the model's main runs, so any that stays shuts the face, and limits the growth by assumption. A lack of deposition by the precursor alone, or a window's upper end, is therefore no sign that it's stable. In the other limit, if its carbon can also become graphite with no barrier, which may be too easy, the precursor alone first goes on depositing at 450 °C in rev-vdW-DF2.", "rev-vdW-DF2": 623.0, "r²SCAN+rVV10": 673.0, "optB88-vdW": 623.0}], "agreement": {"all methods": {"on_each_member's_sign": {"agree": 6, "disagree": 0}, "on_each_pair's_order": {"agree": 5, "disagree": 0, "too_close_to_tell": 10}}, "r²SCAN+rVV10 against rev-vdW-DF2": {"on_each_member's_sign": {"agree": 6, "disagree": 0}, "on_each_pair's_order": {"agree": 5, "disagree": 0, "too_close_to_tell": 10}, "mean_difference": 12.5, "mean_absolute_difference_as_percent_of_the_mean_size": 3.4, "mean_absolute_difference_in_changes_between_members_as_percent_of_their_mean_size": 21.7}, "optB88-vdW against rev-vdW-DF2": {"on_each_member's_sign": {"agree": 6, "disagree": 0}, "on_each_pair's_order": {"agree": 5, "disagree": 0, "too_close_to_tell": 10}, "mean_difference": 4.17, "mean_absolute_difference_as_percent_of_the_mean_size": 1.1, "mean_absolute_difference_in_changes_between_members_as_percent_of_their_mean_size": 8.3}}}, {"quantity": "the lowest temperature at which the precursor by itself goes on depositing if its carbon can also become graphite with no barrier, in K", "methods_and_checks": ["Our own mean-field simulations of thermal ALD on one face of the film, every 25 °C from 50 to 650 °C, with rate constants from plane-wave DFT: rev-vdW-DF2's structures and vibrations, and each functional's single points. The model has only the film's own surface and buries free carbon only where a quantity says so, so it can miss the decomposition that ends a real window. It assumes that by-products never return, so that an uphill cycle can run, that a dose of Si or B limits itself, and that just one layer of a compound film can react in a cycle, and mixes freely. It also assumes that H and a co-reactant's own species don't crowd the precursor's, though in DFT's layers they do. Many windows rest on that, so a note gives rev-vdW-DF2's value with shared crowding where it differs. Each cycle has its own list of steps, whose choice can change a carbon-bearing precursor's growth hundreds of times, and decide whether there is any. A full layer can jam, since a step's products need their whole size in it, which can give a false lack of growth. Growth can be very sensitive to those sizes: making one residue 7% smaller cut one cycle's a hundredfold, and giving fragments that differ only in H their own sizes, in place of one, moved some onsets by over 200 K, in several functionals alike. Growth counts as the film's where it's near its composition, the precursor doesn't go on depositing with its residues, and no one foreign solid stays favoured, with over one atom a nm² of its foreign elements on the face, through all the doses (in unlimited growth, the precursor's) of the last cycle, or of most of the last ones where they swing. One usually is after some dose, so a real film may be impure. Growth doesn't count as self-limited where a longer dose of the precursor, or of a co-reactant with Al or Zn, was found to raise the deposit steeply, to several layers. All four functionals put every checked deposition from a halide, a carbonyl or RuO4 too far uphill, by about half of its enthalpy's mean size, so a lack of growth, or etching, may be false even where they agree. This model missed our pass mark against published processes (70% of each outcome right, and temperatures within 50 K, better than guessing their median and 75% in order). So did an earlier version, whose cases guided its changes. It ran at its own doses, on flat faces, and is fitted to no case, but wasn't built blind to any. Growth counted, self-limited or not, at any temperature that the paper tried, unless one foreign solid stayed favoured. The figures are rev-vdW-DF2's. Its new cases are too few for a pass. Of 6 processes that grew the metal, it grew it in 3, but all of those are just old cases with one more dose. In 6 that grew an oxide or a nitride, it grew no metal, but nothing else either. For 7 precursors, its temperatures of decomposition were a mean 219 K from the published ones (42% of the absolute temperature; +162 K with its sign), or 120 K (23%; +40 K) if their carbon can become graphite, against 85 K for guessing their median. Many of the published ones are only upper bounds, and one is disputed. On the old cases, which are no test of the changes, it grew the metal in 19 of the 24 that did (RPBE in 4, and rev-vdW-DF2 in 2 if every adsorbate crowds every other), and wrongly in 3 of the 11 that didn't. It was off by 78 K (16%; +58 K) in 18 lowest reported temperatures of growth, against 47 K for guessing, and by 267 K (50%; +255 K) in 8 of decomposition, or 126 K (24%; +37 K) with graphite, against 86 K. Temperatures outside 50 to 650 °C count as those ends, and without graphite 9 of the 15 precursors didn't decompose below 650 °C. Most of the processes that grew the metal burn the ligands of Ru, Rh or Ir, and none confirms the model's growth from a chloride, or of a silicide or an aluminide. The model also missed our pass mark on published processes for Co, Cu, Ni, Pt, W and four nitrides, with no silicide or aluminide among them. They were listed beforehand, but the model was then changed after runs on closely related cycles, and a few weren't calculated. In rev-vdW-DF2 it grew the metal in 13 of 15 that did (7 if every adsorbate crowds every other, and 4 in RPBE), though two of those were only a Cu precursor's own decomposition. The count stayed at 13 until more of nitrogen's steps were added, which made it 14, but that came after these results had been seen, so the gain is no test. It grew the metal in just 2 of 12 more that had been set aside as poorer tests. It grew a conducting nitride in 2 of 10 that did, and only from 450 °C. Of 28 that gave an oxide, another nitride or nothing, it wrongly grew the conductor in 11 (4 with that crowding), and nothing in 14. With O₂ or O₃ as the only co-reactant, all 12 processes of Co, Cu, Ni and W really gave oxides, but it gave the metal in 7. It was off by a mean 122 K (23% of the absolute temperature; +89 K with its sign) in 11 lowest reported temperatures of growth, most of all on the nitrides, against 79 K for guessing their median. In 11 temperatures of decomposition, many only bounds and none on Cu or Ni, it was off by 264 K (51%; +264 K), or 135 K (26%; +84 K) with graphite, against 66 K. Those figures count as 650 °C the 2 that didn't grow below that, and the 7 that didn't decompose (1 with graphite)."], "members": [{"member": "Zr(CH3)2Cp2", "note": "No temperature can be given in RPBE. The precursor's carbon has no sink in the model's main runs, so any that stays shuts the face, and limits the growth by assumption. A lack of deposition by the precursor alone, or a window's upper end, is therefore no sign that it's stable. In the other limit, if its carbon can also become graphite with no barrier, which may be too easy, the precursor alone first goes on depositing at 500 °C in rev-vdW-DF2.", "rev-vdW-DF2": 773.0, "r²SCAN+rVV10": 798.0, "optB88-vdW": 748.0}, {"member": "Zr(CH3O)(MeCp)2(CH3)", "note": "No temperature can be given in RPBE. With shared crowding, 798 K. The precursor's carbon has no sink in the model's main runs, so any that stays shuts the face, and limits the growth by assumption. A lack of deposition by the precursor alone, or a window's upper end, is therefore no sign that it's stable. In the other limit, if its carbon can also become graphite with no barrier, which may be too easy, the precursor alone first goes on depositing at 500 °C in rev-vdW-DF2. Near or below the simulated amounts of O*, DFT's layers rebuild the face or react, so their saturation is unsure, and a real face may go on reacting.", "rev-vdW-DF2": 773.0, "r²SCAN+rVV10": 848.0, "optB88-vdW": 798.0}, {"member": "Zr(N(CH3)2)3Cp", "note": "No temperature can be given in rev-vdW-DF2 and RPBE. The precursor's carbon has no sink in the model's main runs, so any that stays shuts the face, and limits the growth by assumption. A lack of deposition by the precursor alone, or a window's upper end, is therefore no sign that it's stable. In the other limit, if its carbon can also become graphite with no barrier, which may be too easy, the precursor alone still stops up to 650 °C in rev-vdW-DF2. Other residues, or fragments that don't reach bare C, can still shut the face, so that is no sign of stability either.", "r²SCAN+rVV10": 823.0, "optB88-vdW": 748.0}, {"member": "Zr(N(CH3)2)4", "note": "No temperature can be given in RPBE. With shared crowding, 748 K. Any metal from the precursor by itself grows at this compound face's rates, though it would soon cover the face, so such growth may be false. The precursor's carbon has no sink in the model's main runs, so any that stays shuts the face, and limits the growth by assumption. A lack of deposition by the precursor alone, or a window's upper end, is therefore no sign that it's stable. In the other limit, if its carbon can also become graphite with no barrier, which may be too easy, the precursor alone first goes on depositing at 225 °C in rev-vdW-DF2. Near or below the simulated amounts of N*, DFT's layers rebuild the face or react, so their saturation is unsure, and a real face may go on reacting.", "rev-vdW-DF2": 498.0, "r²SCAN+rVV10": 548.0, "optB88-vdW": 498.0}, {"member": "ZrCp2Cl2", "note": "No temperature can be given in RPBE. The precursor's carbon has no sink in the model's main runs, so any that stays shuts the face, and limits the growth by assumption. A lack of deposition by the precursor alone, or a window's upper end, is therefore no sign that it's stable. In the other limit, if its carbon can also become graphite with no barrier, which may be too easy, the precursor alone first goes on depositing at 400 °C in rev-vdW-DF2.", "rev-vdW-DF2": 673.0, "r²SCAN+rVV10": 723.0, "optB88-vdW": 673.0}, {"member": "ZrCpCl3", "note": "No temperature can be given in RPBE. With shared crowding, 748 K. The precursor's carbon has no sink in the model's main runs, so any that stays shuts the face, and limits the growth by assumption. A lack of deposition by the precursor alone, or a window's upper end, is therefore no sign that it's stable. In the other limit, if its carbon can also become graphite with no barrier, which may be too easy, the precursor alone first goes on depositing at 450 °C in rev-vdW-DF2.", "rev-vdW-DF2": 723.0, "r²SCAN+rVV10": 773.0, "optB88-vdW": 698.0}], "agreement": {"all methods": {"on_each_member's_sign": {"agree": 6, "disagree": 0}, "on_each_pair's_order": {"agree": 10, "disagree": 0, "too_close_to_tell": 5}}, "optB88-vdW against r²SCAN+rVV10": {"on_each_member's_sign": {"agree": 6, "disagree": 0}, "on_each_pair's_order": {"agree": 11, "disagree": 0, "too_close_to_tell": 4}, "mean_difference": -58.3, "mean_absolute_difference_as_percent_of_the_mean_size": 7.8, "mean_absolute_difference_in_changes_between_members_as_percent_of_their_mean_size": 11.0}, "rev-vdW-DF2 against r²SCAN+rVV10": {"on_each_member's_sign": {"agree": 5, "disagree": 0}, "on_each_pair's_order": {"agree": 8, "disagree": 0, "too_close_to_tell": 2}, "mean_absolute_difference_as_percent_of_the_mean_size": 6.8, "mean_absolute_difference_in_changes_between_members_as_percent_of_their_mean_size": 14.8}}}, {"quantity": "the width of the film's window of self-limited growth up to 400 °C, in K (25 for each temperature in it)", "methods_and_checks": ["Our own mean-field simulations of thermal ALD on one face of the film, every 25 °C from 50 to 650 °C, with rate constants from plane-wave DFT: rev-vdW-DF2's structures and vibrations, and each functional's single points. The model has only the film's own surface and buries free carbon only where a quantity says so, so it can miss the decomposition that ends a real window. It assumes that by-products never return, so that an uphill cycle can run, that a dose of Si or B limits itself, and that just one layer of a compound film can react in a cycle, and mixes freely. It also assumes that H and a co-reactant's own species don't crowd the precursor's, though in DFT's layers they do. Many windows rest on that, so a note gives rev-vdW-DF2's value with shared crowding where it differs. Each cycle has its own list of steps, whose choice can change a carbon-bearing precursor's growth hundreds of times, and decide whether there is any. A full layer can jam, since a step's products need their whole size in it, which can give a false lack of growth. Growth can be very sensitive to those sizes: making one residue 7% smaller cut one cycle's a hundredfold, and giving fragments that differ only in H their own sizes, in place of one, moved some onsets by over 200 K, in several functionals alike. Growth counts as the film's where it's near its composition, the precursor doesn't go on depositing with its residues, and no one foreign solid stays favoured, with over one atom a nm² of its foreign elements on the face, through all the doses (in unlimited growth, the precursor's) of the last cycle, or of most of the last ones where they swing. One usually is after some dose, so a real film may be impure. Growth doesn't count as self-limited where a longer dose of the precursor, or of a co-reactant with Al or Zn, was found to raise the deposit steeply, to several layers. All four functionals put every checked deposition from a halide, a carbonyl or RuO4 too far uphill, by about half of its enthalpy's mean size, so a lack of growth, or etching, may be false even where they agree. This model missed our pass mark against published processes (70% of each outcome right, and temperatures within 50 K, better than guessing their median and 75% in order). So did an earlier version, whose cases guided its changes. It ran at its own doses, on flat faces, and is fitted to no case, but wasn't built blind to any. Growth counted, self-limited or not, at any temperature that the paper tried, unless one foreign solid stayed favoured. The figures are rev-vdW-DF2's. Its new cases are too few for a pass. Of 6 processes that grew the metal, it grew it in 3, but all of those are just old cases with one more dose. In 6 that grew an oxide or a nitride, it grew no metal, but nothing else either. For 7 precursors, its temperatures of decomposition were a mean 219 K from the published ones (42% of the absolute temperature; +162 K with its sign), or 120 K (23%; +40 K) if their carbon can become graphite, against 85 K for guessing their median. Many of the published ones are only upper bounds, and one is disputed. On the old cases, which are no test of the changes, it grew the metal in 19 of the 24 that did (RPBE in 4, and rev-vdW-DF2 in 2 if every adsorbate crowds every other), and wrongly in 3 of the 11 that didn't. It was off by 78 K (16%; +58 K) in 18 lowest reported temperatures of growth, against 47 K for guessing, and by 267 K (50%; +255 K) in 8 of decomposition, or 126 K (24%; +37 K) with graphite, against 86 K. Temperatures outside 50 to 650 °C count as those ends, and without graphite 9 of the 15 precursors didn't decompose below 650 °C. Most of the processes that grew the metal burn the ligands of Ru, Rh or Ir, and none confirms the model's growth from a chloride, or of a silicide or an aluminide. The model also missed our pass mark on published processes for Co, Cu, Ni, Pt, W and four nitrides, with no silicide or aluminide among them. They were listed beforehand, but the model was then changed after runs on closely related cycles, and a few weren't calculated. In rev-vdW-DF2 it grew the metal in 13 of 15 that did (7 if every adsorbate crowds every other, and 4 in RPBE), though two of those were only a Cu precursor's own decomposition. The count stayed at 13 until more of nitrogen's steps were added, which made it 14, but that came after these results had been seen, so the gain is no test. It grew the metal in just 2 of 12 more that had been set aside as poorer tests. It grew a conducting nitride in 2 of 10 that did, and only from 450 °C. Of 28 that gave an oxide, another nitride or nothing, it wrongly grew the conductor in 11 (4 with that crowding), and nothing in 14. With O₂ or O₃ as the only co-reactant, all 12 processes of Co, Cu, Ni and W really gave oxides, but it gave the metal in 7. It was off by a mean 122 K (23% of the absolute temperature; +89 K with its sign) in 11 lowest reported temperatures of growth, most of all on the nitrides, against 79 K for guessing their median. In 11 temperatures of decomposition, many only bounds and none on Cu or Ni, it was off by 264 K (51%; +264 K), or 135 K (26%; +84 K) with graphite, against 66 K. Those figures count as 650 °C the 2 that didn't grow below that, and the 7 that didn't decompose (1 with graphite)."], "members": [{"member": "Zr(CH3)2Cp2", "note": "The precursor's carbon has no sink in the model's main runs, so any that stays shuts the face, and limits the growth by assumption. A lack of deposition by the precursor alone, or a window's upper end, is therefore no sign that it's stable. In the other limit, if its carbon can also become graphite with no barrier, which may be too easy, the precursor alone first goes on depositing at 500 °C in rev-vdW-DF2.", "rev-vdW-DF2": 0.0, "r²SCAN+rVV10": 0.0, "optB88-vdW": 0.0, "RPBE": 0.0}, {"member": "Zr(CH3O)(MeCp)2(CH3)", "note": "The precursor's carbon has no sink in the model's main runs, so any that stays shuts the face, and limits the growth by assumption. A lack of deposition by the precursor alone, or a window's upper end, is therefore no sign that it's stable. In the other limit, if its carbon can also become graphite with no barrier, which may be too easy, the precursor alone first goes on depositing at 500 °C in rev-vdW-DF2. Near or below the simulated amounts of O*, DFT's layers rebuild the face or react, so their saturation is unsure, and a real face may go on reacting.", "rev-vdW-DF2": 0.0, "r²SCAN+rVV10": 0.0, "optB88-vdW": 0.0, "RPBE": 0.0}, {"member": "Zr(N(CH3)2)3Cp", "note": "The precursor's carbon has no sink in the model's main runs, so any that stays shuts the face, and limits the growth by assumption. A lack of deposition by the precursor alone, or a window's upper end, is therefore no sign that it's stable. In the other limit, if its carbon can also become graphite with no barrier, which may be too easy, the precursor alone still stops up to 650 °C in rev-vdW-DF2. Other residues, or fragments that don't reach bare C, can still shut the face, so that is no sign of stability either.", "rev-vdW-DF2": 0.0, "r²SCAN+rVV10": 0.0, "optB88-vdW": 0.0, "RPBE": 0.0}, {"member": "Zr(N(CH3)2)4", "note": "Any metal from the precursor by itself grows at this compound face's rates, though it would soon cover the face, so such growth may be false. The precursor's carbon has no sink in the model's main runs, so any that stays shuts the face, and limits the growth by assumption. A lack of deposition by the precursor alone, or a window's upper end, is therefore no sign that it's stable. In the other limit, if its carbon can also become graphite with no barrier, which may be too easy, the precursor alone first goes on depositing at 225 °C in rev-vdW-DF2. Growth counts as self-limited at 450 to 475 °C in rev-vdW-DF2; 400 and 525 to 575 °C in r²SCAN+rVV10; 475 to 500 °C in optB88-vdW, though it's unlimited at a lower temperature. Only thresholds tell the two apart, so it may still rise in step with the dose. Near or below the simulated amounts of N*, DFT's layers rebuild the face or react, so their saturation is unsure, and a real face may go on reacting.", "rev-vdW-DF2": 0.0, "r²SCAN+rVV10": 0.0, "optB88-vdW": 0.0, "RPBE": 0.0}, {"member": "ZrBr4", "note": "With shared crowding, 0 K. ", "r²SCAN+rVV10": 0.0, "RPBE": 0.0}, {"member": "ZrCl4", "note": "With shared crowding, 0 K. ", "r²SCAN+rVV10": 0.0, "RPBE": 0.0}, {"member": "ZrCp2Cl2", "note": "The precursor's carbon has no sink in the model's main runs, so any that stays shuts the face, and limits the growth by assumption. A lack of deposition by the precursor alone, or a window's upper end, is therefore no sign that it's stable. In the other limit, if its carbon can also become graphite with no barrier, which may be too easy, the precursor alone first goes on depositing at 400 °C in rev-vdW-DF2.", "rev-vdW-DF2": 0.0, "r²SCAN+rVV10": 0.0, "optB88-vdW": 0.0, "RPBE": 0.0}, {"member": "ZrCpCl3", "note": "The precursor's carbon has no sink in the model's main runs, so any that stays shuts the face, and limits the growth by assumption. A lack of deposition by the precursor alone, or a window's upper end, is therefore no sign that it's stable. In the other limit, if its carbon can also become graphite with no barrier, which may be too easy, the precursor alone first goes on depositing at 450 °C in rev-vdW-DF2.", "rev-vdW-DF2": 0.0, "r²SCAN+rVV10": 0.0, "optB88-vdW": 0.0, "RPBE": 0.0}, {"member": "ZrF4", "note": "With shared crowding, 0 K. In rev-vdW-DF2 ZrF4's dose is over 10,000 times its vapour pressure at 50 to 225 °C, so it would probably just condense there. The model doesn't let it, so any growth there may be false.", "RPBE": 0.0}, {"member": "ZrI4", "note": "With shared crowding, 25 K. ", "r²SCAN+rVV10": 0.0, "RPBE": 0.0}]}]}